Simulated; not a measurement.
{"title": "Ordered monolayers of R–PO(OH)₂ (R = phenyl) on bare Mo(110)", "method": "Plane-wave PAW DFT in VASP 6.6.1, at 0 K with no vibrations. rev-vdW-DF2 relaxed the structures, and r²SCAN+rVV10, optB88-vdW and BEEF-vdW are single points on those. The three vdW-DFs use VASP's recommended PAW datasets at 500 eV, and r²SCAN+rVV10 harder ones at 600 eV. The single points have real-space projectors, a dipole correction and on a metal a finer mesh of k-points than the relaxations. Smearing is Gaussian, of 0.15 eV on a metal and otherwise 0.03, and energies are extrapolated to none. At each density, rigid molecules with extended chains were packed from random starts, the learned potential PET-MAD-S with D3 relaxed and varied the best of those, and DFT relaxed the lowest few. The free molecule is the lowest of up to four conformers, with its chain extended. Further searches started with a ring lying flat on the face, and at each density also with an upright molecule beside it. That one had to stay bound to the face.", "known_errors": "This kind of calculation missed our marks against measured monolayers, each of which was compared at its measured density, or else at the one with the lowest energy per molecule. For 33 layers the change of work function was off by 0.5 to 0.6 eV (69 to 87%, by the functional), mostly too negative, which is about as poor as guessing one value. Only 8 of those were measured from a clean face, and there rev-vdW-DF2 was off by 0.4 eV (56%). The tilts of 22 were off by 23° (109%), mostly too large. The thicknesses of 13 were off by 18%, and the densities of 18 by 19%, both mostly too small. The energies are unchecked. A second, harder search of 55 random layers found a packing over 0.1 eV lower for 3 of them, by up to 0.3 eV (16%). It moved their changes of work function, which depend strongly on the packing, by about 0.14 eV (12%) on average, and by up to 1.6 eV. Finer k-points moved 16 layers' energies by at most 0.02 eV (0.3% on average). The layer is a perfect crystal with at most three molecules in its cell, on a flat face. So small a cell can space the heads unevenly, which overstates a layer's crowding. A real layer has disordered chains, domains and pinholes, and may rebuild the face, as thiolates do on Cu, Ag and Au by binding adatoms. The search started from the stated form of the head, with acidic protons free to move, so another form may be lower. No barrier to forming the layer, or to its falling apart, was calculated. The energies leave out the entropy that a gas loses on binding, and any solvent, so they don't by themselves say which density forms. ", "face": {"name": "bare Mo(110)", "made": "The slab was cut from the bulk crystal, with 4 atomic layers. The lowest 2 are held at the bulk's places. It keeps the lattice constants of r²SCAN+rVV10, and was relaxed again in each layer's own cell."}, "molecule": {"formula": "C₆H₇O₃P", "smiles": "OP(=O)(O)c1ccccc1", "R": "phenyl"}, "equation": "R–PO(OH)₂ → RPO₃* + H₂", "notation": "* marks what is on the face, and a negative energy is downhill from the clean face and the gas. A tilt is from the face's normal, and the thickness runs from the clean face's highest atom to each molecule's highest, both other than H, and is averaged over the cell's molecules. The change of work function is that of the vacuum level over the face, against that under the slab.", "layers": [{"molecules_per_nm²": 4.77, "area_per_molecule_Å²": 21.0, "molecules_in_the_cell": 2, "k_points": "5×8", "energy_of_the_equation_per_molecule_eV": {"rev-vdW-DF2": -3.26, "r²SCAN+rVV10": -3.52, "optB88-vdW": -3.52, "BEEF-vdW": -2.67}, "energy_per_area_in_rev-vdW-DF2_eV_per_nm²": -15.5, "change_of_work_function_eV": {"rev-vdW-DF2": -2.14, "r²SCAN+rVV10": -2.2, "optB88-vdW": -2.09, "BEEF-vdW": -1.96}, "work_function_of_the_clean_slab_eV": {"rev-vdW-DF2": 4.84, "r²SCAN+rVV10": 4.76, "optB88-vdW": 4.85, "BEEF-vdW": 4.8}, "tilt_of_each_tail_degrees": [4, 10], "thickness_Å": 7.0, "each_molecule's_bonds_to_the_face_Å": ["O–Mo 2.10, O–Mo 2.12, O–Mo 2.19, O–Mo 2.34", "O–Mo 2.21, O–Mo 2.23, O–Mo 2.24, O–Mo 2.32, O–Mo 2.36, O–Mo 2.37"], "packings_relaxed_with_the_potential": 78, "DFT's_other_packings_above_it_eV_per_molecule": [0.21]}, {"molecules_per_nm²": 4.09, "area_per_molecule_Å²": 24.5, "molecules_in_the_cell": 2, "k_points": "5×8", "energy_of_the_equation_per_molecule_eV": {"rev-vdW-DF2": -3.61, "r²SCAN+rVV10": -3.82, "optB88-vdW": -3.86, "BEEF-vdW": -3.17}, "energy_per_area_in_rev-vdW-DF2_eV_per_nm²": -14.7, "change_of_work_function_eV": {"rev-vdW-DF2": -1.69, "r²SCAN+rVV10": -1.7, "optB88-vdW": -1.63, "BEEF-vdW": -1.49}, "work_function_of_the_clean_slab_eV": {"rev-vdW-DF2": 4.85, "r²SCAN+rVV10": 4.77, "optB88-vdW": 4.85, "BEEF-vdW": 4.8}, "tilt_of_each_tail_degrees": [8, 3], "thickness_Å": 7.1, "each_molecule's_bonds_to_the_face_Å": ["O–Mo 2.05, O–Mo 2.08, O–Mo 2.09", "O–Mo 2.12, O–Mo 2.18, O–Mo 2.18, O–Mo 2.34, O–Mo 2.36"], "packings_relaxed_with_the_potential": 78, "DFT's_other_packings_above_it_eV_per_molecule": [0.01, 0.09]}, {"molecules_per_nm²": 3.58, "area_per_molecule_Å²": 28.0, "molecules_in_the_cell": 1, "k_points": "8×8", "energy_of_the_equation_per_molecule_eV": {"rev-vdW-DF2": -3.65, "r²SCAN+rVV10": -3.86, "optB88-vdW": -3.87, "BEEF-vdW": -3.25}, "energy_per_area_in_rev-vdW-DF2_eV_per_nm²": -13.0, "change_of_work_function_eV": {"rev-vdW-DF2": -2.01, "r²SCAN+rVV10": -2.1, "optB88-vdW": -1.98, "BEEF-vdW": -1.82}, "work_function_of_the_clean_slab_eV": {"rev-vdW-DF2": 4.84, "r²SCAN+rVV10": 4.76, "optB88-vdW": 4.86, "BEEF-vdW": 4.79}, "tilt_of_each_tail_degrees": [11], "thickness_Å": 7.0, "each_molecule's_bonds_to_the_face_Å": ["O–Mo 2.16, O–Mo 2.24, O–Mo 2.24, O–Mo 2.29, O–Mo 2.30"], "packings_relaxed_with_the_potential": 74, "DFT's_other_packings_above_it_eV_per_molecule": [0.02, 0.08]}], "between_the_densities": {"molecules_per_nm²_with_the_lowest_energy_per_molecule": {"rev-vdW-DF2": 3.58, "r²SCAN+rVV10": 3.58, "optB88-vdW": 3.58, "BEEF-vdW": 3.58}, "one_density_is_within_0.05_eV_of_the_lowest_in_every_method": true, "energy_of_each_added_molecule_eV": {"from 3.58 to 4.09 per nm²": {"rev-vdW-DF2": -3.3, "r²SCAN+rVV10": -3.5, "optB88-vdW": -3.8, "BEEF-vdW": -2.6}, "from 4.09 to 4.77 per nm²": {"rev-vdW-DF2": -1.2, "r²SCAN+rVV10": -1.7, "optB88-vdW": -1.5, "BEEF-vdW": 0.3}}, "note": "An added molecule's energy is a small difference between two layers, which magnifies their errors several times."}, "structure_of_one_layer": {"molecules_per_nm²": 4.77, "cell_Å": [[0.0, 7.701, 0.0], [-5.446, 0.0, 0.0], [0.0, 0.0, 30.0]], "atoms_Å": ["Mo -1.82 1.28 1.00 held", "Mo -0.91 2.57 3.22 held", "Mo -0.02 3.84 5.43", "Mo -4.57 5.13 7.65", "Mo -2.72 3.85 1.00 held", "Mo -1.82 5.13 3.22 held", "Mo -0.89 6.42 5.45", "Mo 0.01 -0.02 7.69", "Mo -3.63 6.42 1.00 held", "Mo -2.72 0.00 3.22 held", "Mo -1.81 1.26 5.51", "Mo -0.90 2.55 7.71", "Mo -4.54 1.28 1.00 held", "Mo -3.63 2.57 3.22 held", "Mo -2.73 3.85 5.41", "Mo -1.87 5.07 7.54", "Mo 0.00 3.85 1.00 held", "Mo -4.54 5.13 3.22 held", "Mo -3.63 6.43 5.47", "Mo -2.69 -0.11 7.72", "Mo -0.91 6.42 1.00 held", "Mo 0.00 0.00 3.22 held", "Mo -4.52 1.29 5.47", "Mo -3.62 2.67 7.52", "O -6.62 7.33 9.49", "P -6.28 5.91 10.12", "O -4.87 5.42 9.71", "O -7.39 4.94 9.66", "C -6.33 6.03 11.90", "C -5.29 5.50 12.68", "C -5.35 5.59 14.07", "C -6.44 6.21 14.68", "C -7.48 6.73 13.91", "C -7.43 6.63 12.52", "H -4.44 5.02 12.18", "H -4.54 5.17 14.67", "H -6.48 6.29 15.77", "H -8.34 7.22 14.39", "H -8.25 7.02 11.91", "O -4.97 2.55 9.46", "P -3.77 1.71 10.01", "O -2.46 2.28 9.40", "O -3.95 0.24 9.51", "C -3.69 1.92 11.78", "C -2.62 2.64 12.32", "C -2.58 2.88 13.69", "C -3.60 2.41 14.52", "C -4.68 1.70 13.97", "C -4.73 1.45 12.60", "H -1.84 3.02 11.66", "H -1.75 3.46 14.11", "H -3.57 2.60 15.59", "H -5.48 1.33 14.61", "H -5.58 0.91 12.17"]}, "run_times": ["rev-vdW-DF2 relaxation of a molecule in VASP, with the learned potential PET-MAD-S choosing the steps, 2 runs (17 atoms): 363 to 450 s each on 32 vCPUs (AMD EPYC, Intel Xeon).", "single points of a molecule in VASP, in rev-vdW-DF2, optB88-vdW, BEEF-vdW (17 atoms): 207 s on 32 vCPUs (Intel Xeon).", "single points of a molecule in VASP, in r²SCAN+rVV10 (17 atoms): 248 s on 32 vCPUs (AMD EPYC).", "rev-vdW-DF2 relaxation of a molecule in VASP, with the learned potential PET-MAD-S choosing the steps (2 atoms): 160 s on 8 vCPUs (AMD EPYC).", "single points of a molecule in VASP, in rev-vdW-DF2, optB88-vdW, BEEF-vdW (2 atoms): 206 s on 8 vCPUs (AMD EPYC).", "single points of a molecule in VASP, in r²SCAN+rVV10 (2 atoms): 183 s on 8 vCPUs (AMD EPYC).", "search over packings with the learned potential PET-MAD-S and D3, 5 runs (54 to 62 atoms): 183 to 448 s each on 32 vCPUs (AMD EPYC).", "rev-vdW-DF2 relaxation in VASP, with the learned potential PET-MAD-S choosing the steps, 6 runs (54 to 58 atoms): 840 to 4,288 s each on 32 vCPUs (AMD EPYC, Intel Xeon).", "rev-vdW-DF2 relaxation in VASP, with the learned potential PET-MAD-S choosing the steps, 11 runs (16 to 31 atoms): 811 to 2,056 s each on 16 vCPUs (AMD EPYC, Intel Xeon).", "single points in VASP, in rev-vdW-DF2, optB88-vdW, BEEF-vdW, 2 runs (54 to 58 atoms): 2,158 to 3,135 s each on 32 vCPUs (Intel Xeon).", "single points in VASP, in r²SCAN+rVV10, 6 runs (16 to 58 atoms): 2,358 to 7,165 s each on 32 vCPUs (AMD EPYC, Intel Xeon).", "single points in VASP, in rev-vdW-DF2, with spin, 2 runs (54 to 58 atoms): 735 to 1,015 s each on 32 vCPUs (AMD EPYC).", "single points in VASP, in rev-vdW-DF2, optB88-vdW, BEEF-vdW, 6 runs (16 to 31 atoms): 1,718 to 4,152 s each on 16 vCPUs (AMD EPYC, Intel Xeon).", "search over packings with the learned potential PET-MAD-S and D3, 2 runs (31 atoms): 101 to 198 s each on 16 vCPUs (AMD EPYC, Intel Xeon).", "single points in VASP, in rev-vdW-DF2, with spin (31 atoms): 1,138 s on 16 vCPUs (AMD EPYC)."]}